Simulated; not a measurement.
{"capacitor": "A film of tetragonal (P4mm) BaTiO₃ (001), 17 cation planes thick, ending in BaO, at the polar bulk's lattice, between TiN(001) electrodes", "method": "Plane-wave PAW r²SCAN+rVV10 and HSE06 in VASP, in a shorted, periodic stack, from interfaces that the learned potential PET-MAD proposed.", "no_result": "The electrons didn't reach self-consistency. ", "run_times": ["search for an interface's structure with the learned potential PET-MAD, 2 runs (37 atoms): 29 to 32 s each on 8 vCPUs (Intel Xeon).", "first relaxation of a capacitor with the learned potential PET-MAD (62 atoms): 10 s on 8 vCPUs (Intel Xeon).", "PBEsol single points of a capacitor, and of a crystal that repeats its film's middle, in Quantum ESPRESSO (62 atoms): 567 s on 32 vCPUs (AMD EPYC)."]}